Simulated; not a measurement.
{"formula": "Ru2InP", "space_group": "Pmmn", "property": "orbital make-up of the electronic states", "method": {"name": "r²SCAN, with Löwdin's projections of the states", "program": "our DFT code", "known_error": "In our tests on 61 crystals, our DFT code and VASP agreed within 0.05 eV on a centre and 1 point on a share nine times in ten, but another choice of orbitals often changes a share by 10 to 60% of itself, and typically moves a centre by 0.1 eV, or by 0.3 for an early metal's d and 0.7 for a metal's p."}, "notes": ["Our DFT code projects the states on free atoms' orbitals, made orthogonal by Löwdin's method, and our own script averages over energy, so counts and shares are approximate.", "A shell's centre is the mean energy of the middle 80% of its filled states, over all its element's atoms, and its marks are the means around their 10% and 90% points. Its count includes its share of the bonds, so a formally empty shell has one too.", "Energies are from the Fermi level, and states are counted down to −12 eV, or −17 for In 5s, In 5p and P 3p. A shell may have gaps between its marks, so its centre is a mean and needn't be a level. Weight in a distant band can pull a mark far out, and the centre too.", "Densities of states are of both spins, and are converged to about 5%, except beside narrow peaks and in dips. Those at the Fermi level are averaged over about 0.1 eV, so beside a steep edge they take in its tail.", "The rest of the states lies in shells that aren't named, such as most elements' outer s, or in no orbital, as between the atoms. Most metals' empty p shells aren't projected on, so their neighbours' counts and shares take in part of that weight.", "These states are calculated without spin–orbit coupling, which would split In 5p."], "values": {"filled_shells": {"Ru 4d": {"electrons_per_atom": 7.4, "centre_eV": -2.73, "lower_mark_eV": -5.8, "upper_mark_eV": -0.7}, "In 5s": {"electrons_per_atom": 1.1, "centre_eV": -5.87, "lower_mark_eV": -8.2, "upper_mark_eV": -2.9}, "In 5p": {"electrons_per_atom": 1.9, "centre_eV": -3.36, "lower_mark_eV": -7.5, "upper_mark_eV": -1.0}, "P 3p": {"electrons_per_atom": 3.2, "centre_eV": -5.58, "lower_mark_eV": -7.0, "upper_mark_eV": -3.0}}, "states_at_the_fermi_level_per_eV_per_atom": 0.47, "mean_states_per_eV_per_atom_in_ranges_from_the_fermi_level": {"−1.5 to 0 eV": 0.71, "−0.3 to 0 eV": 0.62, "0 to 0.3 eV": 0.42, "0 to 1.5 eV": 0.46}, "shares_at_the_fermi_level_percent": {"Ru 4d": 78, "In 5p": 10, "P 3p": 4, "In 5s": 2, "the rest": 6}, "states_at_the_fermi_level_per_eV_per_atom_of_its_element": {"Ru 4d": 0.74, "In 5s": 0.031, "In 5p": 0.18, "P 3p": 0.082}}, "structure": {"origin_choice": 2, "cell": {"a": 3.168, "b": 5.908, "c": 6.806}, "sites": [["Ru", "4e", 0.25, 0.5016, 0.1846], ["In", "2a", 0.25, 0.25, 0.5416], ["P", "2b", 0.25, 0.75, 0.9195]], "relaxed_in": "r²SCAN", "starting_structure": "a guess, made by putting other elements into another crystal's structure, and relaxing or resizing it with learned potentials"}, "ground_state": {"method": "r²SCAN", "program": "our DFT code", "energy_above_hull_meV_per_atom": 0, "magnetic_order": "none"}, "notes_on_the_results": {"notes": ["Within 1.5 eV of the Fermi level the density of states, per eV and atom and averaged over about 0.1 eV, is highest (0.97) at the lower end of that range. Within 1.5 eV of the Fermi level it is lowest (0.37) at +1.10 eV."]}, "run_times": {"this_property": ["Our DFT code, r²SCAN single point with density of states (8 atoms, 330 k-points, 2,310-point k-mesh for the density of states): 16 s on 16 vCPUs (AMD EPYC)."]}}